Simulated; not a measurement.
{"formula": "Na2RaP2", "space_group": "I4/mmm", "property": "effective masses", "method": {"name": "r²SCAN+rVV10 without spin–orbit coupling or phonons, as the bare bands' conductivity masses, averaged over each edge's carriers at 300 K", "program": "The DFT code and BoltzTraP2 26.3.1", "known_error": "In our tests against HSE06 with spin–orbit coupling, r²SCAN's mean masses were 8% off for the electrons of 12 semiconductors and 13% off for the holes of nine, which were mostly too light."}, "notes": ["A carrier's mass is the harmonic mean over directions.", "The distance to the next band is the least at one k-point, among the states within 0.1 eV of the edge.", "Coordinates of k are in the reciprocal axes of the conventional cell.", "The remaining notes are on the crystal's structure and ground state.", "Nearly all the compounds of Ra from which the hull is built are copies of like elements' compounds, so a missing competing phase is likelier than usual."], "caution": "The crystal's structure or ground state is in some doubt; see the notes after the results.", "values": {"electron_mass_mₑ": 0.5, "electron_masses_by_direction_mₑ": {"in the ab plane": 0.51, "along c": 0.49}, "electron_density_of_states_mass_mₑ": 0.72, "effective_density_of_conduction_states_at_300_K_per_cm3": 1.5e+19, "conduction_bottom_at": "near k = (0, 0, 0.78)", "distance_to_the_next_conduction_band_eV": 0.33, "hole_mass_mₑ": 0.63, "hole_masses_by_direction_mₑ": {"in the ab plane": 0.47, "along c": 2.0}, "hole_density_of_states_mass_mₑ": 2.4, "effective_density_of_valence_states_at_300_K_per_cm3": 9e+19, "valence_top_at": "near k = (0.38, 0, 1)", "distance_to_the_next_valence_band_eV": 0.57}, "structure": {"cell": {"a": 4.678, "c": 11.582}, "sites": [["Na", "4d", 0, 0.5, 0.25], ["Ra", "2a", 0, 0, 0], ["P", "4e", 0, 0, 0.4009]], "relaxed_in": "r²SCAN+rVV10", "starting_structure": "a guess, made by putting other elements into another crystal's structure, with its cell estimated from like compounds, by learned potentials and a fit to DFT's volumes"}, "ground_state": {"method": "r²SCAN+rVV10", "program": "dft", "energy_above_hull_meV_per_atom": 18, "magnetic_order": "none"}, "notes_on_the_results": {"notes": ["The remaining notes are on the crystal's structure and ground state.", "At its size, the gap in r²SCAN+rVV10 is typically 20 to 40% too narrow, by our tests, and can be under half the real one."]}, "run_times": {"this_property": ["r²SCAN+rVV10 single point with band energies, 2 runs (5 atoms, 200 k-points): 9 s (bands at 1 k-point) and 14 s (bands at 48 k-points) on 4 vCPUs (Intel Xeon).", "r²SCAN+rVV10 single point with band energies, 5 runs (5 atoms, 200 k-points): from 7 s (bands at 242 k-points) to 10 s (bands at 258 k-points) on 16 vCPUs (Intel Xeon), summing to 40 s.", "BoltzTraP2, band interpolation and Boltzmann transport (5 atoms, 4 bands, 758 irreducible k-points): 19 s on 4 vCPUs (AMD EPYC).", "Together these used 13 vCPU-minutes."]}}